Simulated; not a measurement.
{"formula": "Zr4IrAg", "space_group": "P4/mmm", "property": "Bader charges", "method": {"name": "r²SCAN, with Bader's analysis of the density", "program": "our DFT code", "known_error": "In our tests on over 100 crystals, our DFT code's and VASP's mean charges of an element differed by 0.01 e in the median, and by about 0.3 e at most, in perchlorates, where our DFT code's match a calculation with all the electrons."}, "notes": ["Sites are numbered by element in the order of the structure's list, and are given only where an element's atoms differ by 0.05 e or more.", "A Bader charge is not an oxidation state: in a salt it's usually smaller, and in an alloy it also counts how the atoms share the space.", "Our own script averages the atoms' charges, and gives any maximum of the density on a bond between two like atoms of a non-metal or metalloid to those atoms.", "Electrons between the atoms, as in an electride, count as an atom's unless the density has a maximum there.", "The values leave out spin–orbit coupling."], "values": {"mean_charges_e": {"Zr": 0.78, "Ir": -1.95, "Ag": -1.17}, "charges_of_unlike_sites_e": {"Zr1": 0.44, "Zr2": 1.12}, "mean_basin_volumes_Å3": {"Zr": 18.3, "Ir": 25.0, "Ag": 24.3}}, "structure": {"cell": {"a": 3.304, "c": 11.225}, "sites": [["Zr", "2g", 0, 0, 0.3291], ["Zr", "2h", 0.5, 0.5, 0.1452], ["Ir", "1a", 0, 0, 0], ["Ag", "1d", 0.5, 0.5, 0.5]], "relaxed_in": "r²SCAN", "starting_structure": "a guess, made by putting other elements into a known structure and scaling its cell"}, "ground_state": {"method": "r²SCAN", "program": "our DFT code", "energy_above_hull_meV_per_atom": 56, "magnetic_order": "none"}, "run_times": {"this_property": ["Our DFT code, r²SCAN single point with Bader charges (6 atoms, 726 k-points): 19 s on 4 vCPUs (AMD EPYC)."]}}